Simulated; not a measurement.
{"series": "Defects on a site of Zn in wurtzite ZnO, at the charge +3", "what_changes": "the guest", "about": "These values are gathered from the members' own records, and the series may have further members that aren't given here. A pair of members is compared in the methods that have both. The methods disagree on it if two put it in opposite orders, each by more than any stated margin, and it's otherwise too close to tell if one is within that margin. Signs are counted likewise. A percentage is null where the mean size is within the margin. Agreement between methods doesn't show that they're right.", "quantities": [{"quantity": "the relaxation volume with the Fermi level tied to the conduction band's edge, in Å³", "methods_and_checks": ["Plane-wave PAW DFT, from supercells' stresses, with each method on its own lattice. Against measurements, and as a share of their mean size, HSE06 missed the volumes of 12 dopants in Si, Ge, GaAs and diamond by 20% on average, the pressure shifts of 16 levels in Si, Ge, GaAs and InP by 19%, and the traceless dipoles of 6 defects in Si and diamond by 26%, with every clear sign right. Most of those levels' shifts are largely the band's own. No other host was checked, and so no oxide or nitride."], "members": [{"member": "As on a site of Zn", "HSE06": 23.2, "DD-r²SCAN": 21.6, "r²SCAN": 20.7}, {"member": "Bi on a site of Zn", "HSE06": 31.0, "DD-r²SCAN": 29.5, "r²SCAN": 28.7, "HSEsol": 29.2}, {"member": "Ir on a site of Zn", "HSE06": 25.6, "DD-r²SCAN": 24.2, "r²SCAN": 22.7}, {"member": "Mo on a site of Zn", "HSE06": 25.7, "DD-r²SCAN": 24.4, "r²SCAN": 23.3}, {"member": "Nb on a site of Zn", "HSE06": 26.9, "DD-r²SCAN": 25.7, "r²SCAN": 24.6}, {"member": "Os on a site of Zn", "HSE06": 25.7, "DD-r²SCAN": 24.3, "r²SCAN": 23.1, "HSEsol": 24.0}, {"member": "P on a site of Zn", "note": "This volume probably depends on the supercell.", "HSE06": 19.3, "DD-r²SCAN": 17.6, "r²SCAN": 16.6}, {"member": "Re on a site of Zn", "HSE06": 25.9, "DD-r²SCAN": 24.6, "r²SCAN": 23.5, "HSEsol": 24.3}, {"member": "Sb on a site of Zn", "HSE06": 27.6, "DD-r²SCAN": 26.3, "r²SCAN": 25.6}, {"member": "Ta on a site of Zn", "HSE06": 27.0, "DD-r²SCAN": 25.8, "r²SCAN": 24.7}, {"member": "Tc on a site of Zn", "HSE06": 24.9, "DD-r²SCAN": 23.6, "r²SCAN": 22.4, "HSEsol": 23.2}, {"member": "vanadium on a site of Zn", "HSE06": 23.0, "DD-r²SCAN": 21.5, "r²SCAN": 19.8}], "agreement": {"margin": 0.7, "all methods": {"on_each_member's_sign": {"agree": 12, "disagree": 0}, "on_each_pair's_order": {"agree": 54, "disagree": 0, "too_close_to_tell": 12}}, "DD-r²SCAN against HSE06": {"on_each_member's_sign": {"agree": 12, "disagree": 0}, "on_each_pair's_order": {"agree": 54, "disagree": 0, "too_close_to_tell": 12}, "mean_difference": -1.39, "mean_absolute_difference_as_percent_of_the_mean_size": 5.5, "mean_absolute_difference_in_changes_between_members_as_percent_of_their_mean_size": 5.7}, "r²SCAN against HSE06": {"on_each_member's_sign": {"agree": 12, "disagree": 0}, "on_each_pair's_order": {"agree": 54, "disagree": 0, "too_close_to_tell": 12}, "mean_difference": -2.51, "mean_absolute_difference_as_percent_of_the_mean_size": 9.8, "mean_absolute_difference_in_changes_between_members_as_percent_of_their_mean_size": 11.2}, "HSEsol against HSE06": {"on_each_member's_sign": {"agree": 4, "disagree": 0}, "on_each_pair's_order": {"agree": 5, "disagree": 0, "too_close_to_tell": 1}, "mean_difference": -1.7, "mean_absolute_difference_as_percent_of_the_mean_size": 6.3, "mean_absolute_difference_in_changes_between_members_as_percent_of_their_mean_size": 3.2}}}]}